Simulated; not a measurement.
{"material": "Pnnm CuSe₂(010) on R-3c Al₆Ge₅(10-11)", "family": "metals on semiconductors and insulators", "design": {"substrate": "Al6Ge5", "film": "CuSe2", "fit": 1}, "method": "One abrupt interface between two stoichiometric slabs in vacuum, at 0 K, with the film strained to the substrate. Indices are on the axes of each space group's standard setting. Each crystal was relaxed beforehand in r²SCAN+rVV10 in VASP. The learned potential PET-MAD ranked its faces and endings, and with D3 chose the arrangement, and but for magnetic metals and some other magnets set the film's thinning and inner displacements and each slab's far face, which DFT holds as they are. r²SCAN+rVV10 in our DFT code (PAW, 480 eV, dipole correction) relaxed up to 6 Å on each side of the interface, and the same atoms of each slab alone, for up to three pairs of endings. The values are those of the pair with the highest work of separation less the cost of its two cuts, which is the potential's less what the bare slabs gain in DFT. That pair's bare substrate is then looked up in a table, made once beforehand, of the slabs that this library's calculations relaxed for the same cut of that face. The lowest in the same cell and on the same k-mesh is taken, unless one on another mesh, or in a smaller cell that tiles this one, is clearly lower. Any with more paired anions is passed over. The table's slab is run as it stands, in this cell and on this k-mesh, and here it's 0.29 J/m² lower than the search's own. So the work of separation, the substrate's bare levels and the dipole are that slab's. The bare film is the search's own, and may not be its lowest. The field that carries the joined cell's band edges to the interface is still fitted with the search's own slab. Band edges are those of the unstrained bulk crystals in HSE06, plus any spin–orbit shift, lined up by the atoms' potentials in each slab's middle, and followed to the interface along any field there. The spin–orbit shifts of Al₆Ge₅ are from r²SCAN in VASP.", "check_against_measurements": {"summary": "The barriers were compared with published measurements on 249 pairs, whatever face was measured and with a pair's two barriers related by its measured gap, and were 0.45 eV off for electrons and 0.53 for holes (root mean square), with the largest misses on wide gaps. Their differences between two substrates under one metal beat predicting none, though for electrons only narrowly without the gaps of over 5 eV, but those between two metals on one substrate didn't: they were 0.44 eV off against 0.38, though 70% of those measured at 0.2 eV or more had the right sign. The works were compared with those of 62 pairs, mostly from liquid drops on ceramics or glass and then raised by 28% (the median by which the solid metals' calculated surface energies exceed their liquids' measured surface tensions), and were 0.76 J/m² too high on average, most of all on nitrides, SiC and diamond, and their differences were worse than predicting none (1.04 against 0.54 J/m²). The dipole is unchecked. Where two metals' barriers were calculated to differ by 0.65 eV or more, the measured difference was typically a third of that, so a ranking of metals is the calculation's, and may not hold in real contacts. The 25 electron barriers that were calculated at 0.6 eV or less, with 1.5 eV or more for holes, were 0.5 eV too low on average. About a fifth of the library was added after this comparison: most of its magnets, ordered alloys and semimetals, every crystal of over 24 atoms, and those with Pr, Nd or a noble gas. Eleven electron barriers with those metals, seven of them Cr's, were then 0.77 eV off, or 0.43 without Cr on BN, which was 2.2 eV too low. Three more were stopped unfinished.", "properties": {"electron barrier": {"bar": "missed, with an error in a change of substrate of 0.63 eV, against a bar of 0.40 and 1.31 for predicting no change", "least_change_taken_as_resolved": "0.65 eV"}, "hole barrier": {"bar": "missed, with an error in a change of substrate of 0.80 eV, against a bar of 0.40 and 1.71 for predicting no change", "least_change_taken_as_resolved": "0.8 eV"}}, "failed": {"a barrier's change between two metals on one substrate": "an error of 0.44 eV, against a bar of 0.40 and 0.38 for predicting no change", "work of separation": "an error in a change of 1.04 J/m², against a bar of 0.45 and 0.54 for predicting no change"}}, "known_limit": "Against measurements of liquid metals on crystals with a gap, this method's works of separation did worse than predicting no change. They are those of ideal, clean faces, and can be many times the measured ones, above all on diamond, SiC and nitrides.", "warnings": ["Nothing tests how far the two crystals would react in time, or whether this interface could be grown. Other faces, endings or oxygen contents can give very different values."], "caution": "Some of these results are doubtful; see the notes after them.", "substrate": {"formula": "Al6Ge5", "space_group": "R-3c", "lattice_lengths_A": [11.421, 11.421, 11.629], "face": "(10-11)", "cells_in_the_ending": 1, "outer_planes_before_relaxing": "Al, AlGe at 0.8 Å, AlGe at 1.3 Å, Ge at 2.0 Å (the cut goes through a plane of Al₂, and leaves it partly filled, with Al)", "on_the_relaxed_bare_face": "each element's outermost atom lies at a depth of 0.0 Å for Ge and 0.3 Å for Al", "hse06_gap_eV": 0.79, "r2scan_rvv10_gap_without_spin_orbit_coupling_eV": 0.7, "spin_orbit_coupling_included": true, "bare_ionisation_energy_eV": 4.71, "bare_electron_affinity_eV": 3.92}, "film": {"formula": "CuSe2", "space_group": "Pnnm", "lattice_lengths_A": [5.006, 6.195, 3.737], "face": "(010)", "cells_in_the_ending": 1, "outer_planes_before_relaxing": "Se, Cu at 0.7 Å, Se at 1.4 Å", "on_the_relaxed_bare_face": "each element's outermost atom lies at a depth of 0.0 Å for Se and 0.9 Å for Cu", "note": "The lattice lengths are the unstrained crystal's, and the bare levels the strained film's.", "bare_work_function_eV": 5.24}, "fit": "6 cells of CuSe₂(010) on 2 of Al₆Ge₅(10-11), with [100] along [10-1-2], in 116.2 Å² and 204 atoms; the film is strained by +1.9% and +1.7% in the plane and −2.0% along its normal", "values": {"electron_barrier_eV": 0.73, "hole_barrier_eV": 0.06, "work_of_separation_J_per_m2": 1.75, "shortest_distance_across_A": 2.36, "interface_dipole_eV": 0.58}, "standard_errors": {"electron_barrier_eV": 0.2, "hole_barrier_eV": 0.2, "interface_dipole_eV": 0.2}, "definitions": {"electron_barrier_eV": "The substrate's conduction edge less the Fermi level.", "hole_barrier_eV": "The Fermi level less the substrate's valence edge.", "work_of_separation_J_per_m2": "The energy to part the interface into two relaxed slabs, with the film still strained.", "shortest_distance_across_A": "The shortest distance between an atom of the substrate and one of the film.", "interface_dipole_eV": "How far joining raises the film's levels against the substrate's, from where a common vacuum level puts them.", "standard_errors": "Rough allowances for tied endings, a field in a slab, charge in r²SCAN's bands or a semimetal's gap on the k-mesh. They aren't statistical, and leave out the method's own error."}, "search": ["the learned potential PET-MAD, with D3's dispersion, relaxed 32 placings, and has a work of separation of 2.12 J/m² for this one, against its own bare slabs", "Al₆Ge₅ ends, before relaxing and in one cell of its face, in Al, AlGe at 0.8 Å, AlGe at 1.3 Å, Ge at 2.0 Å (the cut goes through a plane of Al₂, and leaves it partly filled, with Al)", "CuSe₂ ends, before relaxing and in one cell of its face, in Se, Cu at 0.7 Å, Se at 1.4 Å"], "other_endings": [], "bonding": "shortest distance across 2.36 Å (Se–Al, the film's atom first); contacts within 1.17 times their covalent radii and 0.7 Å of both atoms' shortest: Se–Al 12.9 per nm² at 2.36–2.53 Å, Se–Ge 2.6 per nm² at 2.47–2.56 Å", "structure": {"cell_A": [[6.771, 7.598, 0.0], [-8.527, 7.598, 0.0], [0.0, 0.0, 48.0]], "symbols": "Al Al Ge Ge Al Ge Al Ge Ge Al Al Al Al Ge Ge Al Ge Al Ge Ge Al Al Al Al Ge Ge Al Ge Al Ge Ge Al Al Al Al Ge Ge Al Ge Al Ge Ge Al Al Al Al Ge Ge Al Ge Al Ge Ge Al Al Al Al Ge Ge Al Ge Al Ge Ge Al Al Al Al Ge Ge Al Ge Al Ge Ge Al Al Al Al Ge Ge Al Ge Al Ge Ge Al Al Al Al Ge Ge Al Ge Al Ge Ge Al Al Al Al Ge Ge Al Ge Al Ge Ge Al Al Al Al Ge Ge Al Ge Al Ge Ge Al Al Al Al Ge Ge Al Ge Al Ge Ge Al Al Se Cu Se Se Cu Se Se Cu Se Se Cu Se Se Cu Se Se Cu Se Se Cu Se Se Cu Se Se Cu Se Se Cu Se Se Cu Se Se Cu Se Se Cu Se Se Cu Se Se Cu Se Se Cu Se Se Cu Se Se Cu Se Se Cu Se Se Cu Se Se Cu Se Se Cu Se Se Cu Se Se Cu Se", "substrate_atoms": 132, "positions_from_the_learned_potential_A": [[-2.4, 10.99, 7.3], [4.46, 6.59, 7.44], [-1.82, 8.64, 6.92], [-4.79, 11.66, 7.24], [-7.5, 8.16, 8.34], [-0.39, 5.58, 8.12], [-3.46, 12.47, 9.31], [-6.13, 10.18, 8.93], [3.46, 6.91, 9.74], [-2.34, 8.74, 9.49], [0.39, 3.79, 9.88], [1.08, 6.36, 10.27], [-4.71, 9.22, 10.78], [-2.68, 10.86, 11.07], [0.32, 0.43, 11.2], [4.15, 5.34, 11.7], [1.82, 4.62, 12.1], [1.3, 2.21, 12.7], [-2.67, 14.17, 12.9], [-4.98, 8.57, 13.23], [-3.4, 10.65, 13.44], [-0.06, 5.07, 13.87], [2.44, 6.19, 14.09], [-2.75, 8.2, 14.52], [-0.28, 2.69, 14.74], [-4.36, 12.28, 15.06], [-6.57, 9.05, 15.27], [0.56, 6.63, 15.87], [-2.66, 13.44, 16.47], [-5.61, 10.87, 16.67], [-3.27, 7.92, 17.0], [-1.38, 9.74, 17.21], [1.22, 4.81, 17.64], [2.04, 7.43, 17.86], [-3.89, 10.1, 18.29], [-2.0, 11.92, 18.5], [-7.3, 8.97, 18.83], [5.04, 6.4, 19.03], [2.7, 5.61, 19.63], [2.18, 3.19, 20.24], [-1.79, 15.16, 20.44], [-4.11, 9.56, 20.77], [-2.52, 11.64, 20.98], [0.82, 6.05, 21.41], [3.32, 7.17, 21.63], [-1.87, 9.19, 22.06], [0.6, 3.67, 22.27], [-3.48, 13.26, 22.6], [-5.69, 10.03, 22.8], [-6.13, 7.64, 23.45], [-1.68, 14.37, 23.89], [3.74, 4.29, 24.17], [-2.4, 8.92, 24.47], [0.3, 3.25, 24.73], [2.08, 5.66, 25.43], [-4.75, 8.46, 25.54], [-2.98, 11.2, 25.68], [-0.3, 5.33, 26.12], [2.01, 2.47, 26.39], [5.71, 7.01, 26.32], [3.65, 6.38, 27.45], [2.69, 4.13, 28.11], [-0.02, 1.43, 27.38], [-2.24, 11.07, 28.03], [-0.92, 12.36, 29.72], [-3.92, 7.89, 29.55], [-1.52, 3.39, 7.3], [-3.19, 6.59, 7.44], [-0.94, 1.05, 6.92], [-3.91, 4.06, 7.24], [0.15, 8.16, 8.34], [-1.27, 13.18, 8.12], [-2.58, 4.87, 9.31], [1.52, 10.18, 8.93], [-4.19, 6.91, 9.74], [5.31, 8.74, 9.49], [-0.49, 11.39, 9.88], [-6.57, 6.36, 10.27], [2.94, 9.22, 10.78], [-1.8, 3.26, 11.07], [-0.56, 8.03, 11.2], [-3.5, 5.34, 11.7], [0.95, 12.22, 12.1], [0.43, 9.81, 12.7], [-1.79, 6.58, 12.9], [2.66, 8.57, 13.23], [-2.52, 3.05, 13.44], [-0.94, 12.67, 13.87], [-5.21, 6.19, 14.09], [4.9, 8.2, 14.52], [-1.16, 10.28, 14.74], [-3.48, 4.68, 15.06], [1.08, 9.05, 15.27], [-7.09, 6.63, 15.87], [-1.78, 5.84, 16.47], [2.04, 10.87, 16.67], [4.38, 7.92, 17.0], [-0.5, 2.14, 17.21], [0.34, 12.41, 17.64], [-5.61, 7.43, 17.86], [3.76, 10.1, 18.29], [-1.12, 4.32, 18.5], [0.35, 8.97, 18.83], [-2.61, 6.4, 19.03], [-4.95, 5.61, 19.63], [1.3, 10.79, 20.24], [-0.91, 7.56, 20.44], [3.54, 9.56, 20.77], [-1.64, 4.04, 20.98], [-0.06, 13.65, 21.41], [-4.33, 7.17, 21.63], [-0.99, 1.59, 22.06], [-0.28, 11.27, 22.27], [-2.6, 5.67, 22.6], [1.96, 10.03, 22.8], [1.54, 7.61, 23.5], [-0.81, 6.75, 23.95], [-3.9, 4.28, 24.19], [5.2, 8.87, 24.55], [-0.46, 10.74, 24.71], [-5.51, 5.82, 25.31], [2.91, 8.24, 25.7], [-2.18, 3.54, 25.81], [-1.04, 12.9, 25.98], [1.21, 9.94, 26.42], [-1.97, 7.19, 26.34], [-4.16, 6.7, 27.34], [-4.34, 4.18, 27.64], [-0.86, 9.03, 27.54], [-1.69, 3.26, 28.3], [-0.99, 5.26, 29.73], [4.66, 7.21, 29.68], [-3.81, 5.77, 41.08], [-4.32, 8.06, 40.18], [-1.77, 8.06, 39.84], [-4.95, 7.34, 37.94], [-1.2, 8.69, 37.34], [-3.67, 8.78, 36.61], [-3.94, 5.64, 34.95], [-4.26, 8.11, 34.2], [-1.82, 8.02, 33.57], [-4.87, 7.45, 31.66], [-0.8, 8.98, 31.67], [-4.24, 10.34, 29.44], [-0.42, 9.57, 41.08], [-0.94, 11.86, 40.18], [1.62, 11.86, 39.84], [-1.57, 11.14, 37.94], [-4.59, 4.89, 37.34], [-0.28, 12.58, 36.61], [-0.58, 9.42, 35.0], [-0.88, 11.94, 34.19], [1.58, 11.81, 33.57], [-1.46, 11.27, 31.81], [-4.37, 5.14, 31.51], [-1.42, 14.77, 29.49], [-6.65, 8.3, 41.08], [1.36, 2.99, 40.18], [-4.61, 10.59, 39.84], [0.73, 2.28, 37.94], [-4.04, 11.22, 37.34], [2.02, 3.71, 36.61], [-6.74, 8.14, 34.97], [1.37, 2.99, 34.29], [-4.65, 10.53, 33.57], [0.85, 2.51, 31.96], [-3.81, 11.4, 31.54], [1.33, 4.87, 29.96], [-3.26, 12.1, 41.08], [4.75, 6.79, 40.18], [-1.22, 14.39, 39.84], [4.12, 6.08, 37.94], [-7.43, 7.43, 37.34], [5.4, 7.51, 36.61], [-3.38, 11.95, 34.95], [4.83, 6.82, 34.21], [-1.25, 14.38, 33.52], [4.25, 6.11, 31.74], [-7.23, 7.86, 31.56], [3.89, 9.44, 29.91], [-0.96, 3.24, 41.08], [-1.48, 5.52, 40.18], [1.08, 5.53, 39.84], [-2.11, 4.81, 37.94], [1.64, 6.16, 37.34], [-0.82, 6.24, 36.61], [-1.13, 3.06, 35.02], [-1.43, 5.59, 34.21], [1.02, 5.46, 33.62], [-2.04, 4.88, 31.84], [1.89, 6.46, 31.65], [-1.41, 7.74, 29.7], [2.42, 7.04, 41.08], [1.91, 9.32, 40.18], [4.46, 9.33, 39.84], [1.28, 8.61, 37.94], [-1.74, 2.36, 37.34], [2.56, 10.04, 36.61], [2.3, 6.84, 35.02], [1.92, 9.31, 34.29], [4.41, 9.22, 33.64], [1.49, 8.71, 31.98], [-1.45, 2.54, 31.67], [1.33, 11.62, 29.74]], "relaxed_positions_A": [[-2.4, 10.99, 7.3], [4.46, 6.59, 7.44], [-1.82, 8.64, 6.92], [-4.79, 11.66, 7.24], [-7.5, 8.16, 8.34], [-0.39, 5.58, 8.12], [-3.46, 12.47, 9.31], [-6.13, 10.18, 8.93], [3.46, 6.91, 9.74], [-2.34, 8.74, 9.49], [0.39, 3.79, 9.88], [1.08, 6.36, 10.27], [-4.71, 9.22, 10.78], [-2.68, 10.86, 11.07], [0.32, 0.43, 11.2], [4.15, 5.34, 11.7], [1.82, 4.62, 12.1], [1.3, 2.21, 12.7], [-2.67, 14.17, 12.9], [-4.98, 8.57, 13.23], [-3.4, 10.65, 13.44], [-0.06, 5.07, 13.87], [2.44, 6.19, 14.09], [-2.75, 8.2, 14.52], [-0.28, 2.69, 14.74], [-4.36, 12.28, 15.06], [-6.57, 9.05, 15.27], [0.56, 6.63, 15.87], [-2.66, 13.44, 16.47], [-5.61, 10.87, 16.67], [-3.27, 7.92, 17.0], [-1.38, 9.74, 17.21], [1.22, 4.81, 17.64], [2.04, 7.43, 17.86], [-3.89, 10.1, 18.29], [-2.0, 11.92, 18.5], [-7.3, 8.97, 18.83], [5.04, 6.4, 19.03], [2.7, 5.61, 19.63], [2.18, 3.19, 20.24], [-1.79, 15.16, 20.44], [-4.11, 9.56, 20.77], [-2.52, 11.64, 20.98], [0.82, 6.05, 21.41], [3.32, 7.17, 21.63], [-1.87, 9.19, 22.06], [0.6, 3.67, 22.27], [-3.48, 13.26, 22.6], [-5.69, 10.03, 22.8], [-6.15, 7.64, 23.43], [-1.71, 14.42, 23.91], [3.74, 4.29, 24.18], [-2.42, 8.95, 24.49], [0.33, 3.26, 24.74], [2.09, 5.65, 25.45], [-4.74, 8.47, 25.52], [-2.98, 11.27, 25.73], [-0.3, 5.35, 26.14], [2.03, 2.47, 26.42], [5.78, 7.05, 26.41], [3.66, 6.39, 27.46], [2.69, 4.14, 28.12], [-0.02, 1.49, 27.45], [-2.27, 11.01, 28.08], [-0.94, 12.33, 29.74], [-3.93, 7.89, 29.56], [-1.52, 3.39, 7.3], [-3.19, 6.59, 7.44], [-0.94, 1.05, 6.92], [-3.91, 4.06, 7.24], [0.15, 8.16, 8.34], [-1.27, 13.18, 8.12], [-2.58, 4.87, 9.31], [1.52, 10.18, 8.93], [-4.19, 6.91, 9.74], [5.31, 8.74, 9.49], [-0.49, 11.39, 9.88], [-6.57, 6.36, 10.27], [2.94, 9.22, 10.78], [-1.8, 3.26, 11.07], [-0.56, 8.03, 11.2], [-3.5, 5.34, 11.7], [0.95, 12.22, 12.1], [0.43, 9.81, 12.7], [-1.79, 6.58, 12.9], [2.66, 8.57, 13.23], [-2.52, 3.05, 13.44], [-0.94, 12.67, 13.87], [-5.21, 6.19, 14.09], [4.9, 8.2, 14.52], [-1.16, 10.28, 14.74], [-3.48, 4.68, 15.06], [1.08, 9.05, 15.27], [-7.09, 6.63, 15.87], [-1.78, 5.84, 16.47], [2.04, 10.87, 16.67], [4.38, 7.92, 17.0], [-0.5, 2.14, 17.21], [0.34, 12.41, 17.64], [-5.61, 7.43, 17.86], [3.76, 10.1, 18.29], [-1.12, 4.32, 18.5], [0.35, 8.97, 18.83], [-2.61, 6.4, 19.03], [-4.95, 5.61, 19.63], [1.3, 10.79, 20.24], [-0.91, 7.56, 20.44], [3.54, 9.56, 20.77], [-1.64, 4.04, 20.98], [-0.06, 13.65, 21.41], [-4.33, 7.17, 21.63], [-0.99, 1.59, 22.06], [-0.28, 11.27, 22.27], [-2.6, 5.67, 22.6], [1.96, 10.03, 22.8], [1.52, 7.6, 23.5], [-0.84, 6.79, 23.97], [-3.89, 4.28, 24.19], [5.21, 8.87, 24.56], [-0.45, 10.75, 24.75], [-5.5, 5.85, 25.27], [2.93, 8.25, 25.69], [-2.15, 3.55, 25.79], [-1.01, 12.93, 25.98], [1.21, 9.9, 26.48], [-1.96, 7.22, 26.38], [-4.18, 6.7, 27.35], [-4.41, 4.2, 27.65], [-0.84, 9.0, 27.64], [-1.72, 3.26, 28.31], [-1.03, 5.23, 29.76], [4.68, 7.19, 29.71], [-3.84, 5.73, 41.12], [-4.36, 8.02, 40.22], [-1.8, 8.02, 39.89], [-4.99, 7.3, 37.98], [-1.23, 8.65, 37.38], [-3.7, 8.74, 36.65], [-3.95, 5.6, 34.98], [-4.27, 8.09, 34.26], [-1.84, 8.01, 33.61], [-4.84, 7.4, 31.69], [-0.78, 9.02, 31.72], [-4.27, 10.34, 29.5], [-0.46, 9.53, 41.12], [-0.97, 11.82, 40.22], [1.59, 11.82, 39.89], [-1.6, 11.1, 37.98], [-4.62, 4.85, 37.38], [-0.32, 12.54, 36.65], [-0.63, 9.43, 35.04], [-0.9, 11.92, 34.26], [1.57, 11.77, 33.61], [-1.5, 11.28, 31.86], [-4.36, 5.07, 31.55], [-1.4, 14.75, 29.53], [-6.68, 8.26, 41.12], [1.33, 2.95, 40.22], [-4.64, 10.55, 39.89], [0.7, 2.24, 37.98], [-4.08, 11.19, 37.38], [1.98, 3.67, 36.65], [-6.74, 8.11, 35.01], [1.34, 2.97, 34.34], [-4.69, 10.51, 33.61], [0.88, 2.45, 32.0], [-3.87, 11.38, 31.6], [1.31, 4.95, 29.93], [-3.3, 12.06, 41.12], [4.71, 6.75, 40.22], [-1.26, 14.35, 39.89], [4.08, 6.04, 37.98], [-7.46, 7.39, 37.38], [5.37, 7.47, 36.65], [-3.42, 11.95, 34.98], [4.79, 6.8, 34.27], [-1.25, 14.34, 33.57], [4.25, 6.12, 31.8], [-7.19, 7.8, 31.61], [3.89, 9.41, 29.93], [-1.0, 3.2, 41.12], [-1.52, 5.49, 40.22], [1.04, 5.49, 39.89], [-2.14, 4.77, 37.98], [1.61, 6.12, 37.38], [-0.86, 6.21, 36.65], [-1.13, 3.02, 35.06], [-1.45, 5.56, 34.27], [0.98, 5.44, 33.64], [-2.03, 4.84, 31.9], [1.89, 6.45, 31.68], [-1.42, 7.73, 29.78], [2.39, 7.0, 41.12], [1.87, 9.28, 40.22], [4.43, 9.29, 39.89], [1.24, 8.57, 37.98], [-1.78, 2.32, 37.38], [2.53, 10.0, 36.65], [2.25, 6.82, 35.06], [1.89, 9.28, 34.38], [4.39, 9.19, 33.67], [1.5, 8.71, 32.07], [-1.42, 2.51, 31.69], [1.32, 11.58, 29.78]], "largest_force_eV_per_A": 0.024}, "notes_on_the_results": {"warnings": ["Alone, the slab of Al₆Ge₅ has states deep in its gap, as a face that isn't fully reconstructed does. Its bare levels, the dipole and the work may therefore be far from a real surface's, and so may the line-up where the crystals hardly bond.", "The Fermi level has reached r²SCAN's own valence band, whose carriers hold it back, so the barriers are less sure. The edges are read just behind the relaxed atoms.", "The joined cell has rearranged, moving an atom of Al in Al₆Ge₅ by 1.4 Å and an atom of Se in CuSe₂ by 2.7 Å, and another search could end elsewhere.", "The crystals have begun to react or mix, and the values include that. These atoms have lost at least half of their shortest bonds to their own crystal, and are bonded to the other: 1 Ge of Al₆Ge₅ (from Al to Se), 4 Al of Al₆Ge₅ (from Ge to Se), 1 Se of CuSe₂ (from Se to Al) and 5 Se of CuSe₂ (from Cu to Al).", "Alone, the slab of Al₆Ge₅ has rearranged, moving an atom of Al by 2.1 Å. Its bare levels are that slab's, and the work is measured against it.", "The method joins the film to the table's slab again only where under 0.5 J/m² of work is left, so this joined cell is the search's own, and may not be the lowest. A lower one would have a higher work, and could have another line-up and dipole.", "The comparison with measurements had each search's own bare slabs and joined cell, so it doesn't test a work that is found this way."]}, "run_times": ["structure search with the learned potential PET-MAD and D3 (204 atoms): 339 s on 16 vCPUs (Intel Xeon).", "r²SCAN+rVV10 potentials and edges of a bulk crystal in our DFT code (22 atoms): 7 s on 16 vCPUs (AMD EPYC).", "HSE06 band edges of a bulk crystal in our DFT code (22 atoms): 8 s on 60 vCPUs (AMD EPYC).", "r²SCAN+rVV10 relaxation of a slab in our DFT code, 3 runs (72 to 204 atoms): 111 to 649 s each on 16 vCPUs (AMD EPYC).", "r²SCAN+rVV10 single point of a slab in our DFT code (204 atoms): 1,033 s on 60 vCPUs (Intel Xeon).", "r²SCAN+rVV10 single point of a slab in our DFT code, 2 runs (72 to 132 atoms): 129 to 155 s each on 16 vCPUs (AMD EPYC).", "r²SCAN+rVV10 single point of the table's slab in our DFT code (132 atoms): 163 s on 16 vCPUs (AMD EPYC).", "HSE06 band edges of Al₆Ge₅, at listed points and over the zone, in our DFT code (22 atoms): 22 s on 16 vCPUs (AMD EPYC)."]}